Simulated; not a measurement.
{"property": "segregation of a dopant, solute or vacancy to a planar fault", "host": "NiAl", "host_structure": "B2", "fault": "antiphase boundary on (1 1 0), with a shift of 1/2[1 -1 1]", "guest": "Sc on a site of Ni", "series": ["Guests on sites of Ni at the antiphase boundary on (1 1 0), with a shift of 1/2[1 -1 1] in B2 NiAl"], "definition": "A segregation energy is that of the cell with the guest at a site, less that with it at the reference, 11.2 Å from the fault's middle. A negative one means that the fault binds the guest. As the clean fault relaxed, its two sides moved 0.8 Å sideways from the ideal structure's.", "method": "r²SCAN, with plane waves and PAW, in a fixed periodic cell of 144 sites, in which the faults lie 24 Å apart and the guest 8.1 Å from its images. The learned potential PET-MAD, which knows no charge, relaxed 15 starts, with the guest or its neighbours pushed off each site. r²SCAN relaxed every atom, from each ideal site, keeping each start's symmetry. The plane waves faded out smoothly about a cutoff of 480 eV, with Gaussian smearing of 0.2 eV, and energies are taken to zero width. It was relaxed on 3×3×1 k-points, and its energy is on 9×8×2. The DFT code's search for lower electronic states ran on each final structure, on the coarser mesh, and included magnetic ones. PBEsol and RPBE repeated the main sites as single points on r²SCAN's structures, at 360 and 360 eV. The structures were scaled by 0.999 for PBEsol and 1.018 for RPBE, which brings the pure host to that functional's own volume. There is no spin–orbit coupling, and no vibration or temperature. Neighbours are listed out to 3.03 Å, or to 1.22 times the nearest one's distance if that is more.", "known_errors": "These segregation energies haven't been checked against measurements. Wider or longer cells, or denser k-meshes, moved the energies of ten substitutional solutes in nonmagnetic elemental metals by 0.005 eV (5%) on average, and at most by 0.02. Larger cells weren't tried in compounds. A search with three times the starts and no symmetry changed one of 13 cases drawn at random, none of them an interstitial, by over 0.01 eV. That was Ni in TiN, by 0.06, which can leave its site in several directions. A metal's expansion is an estimate, corrected by the finer mesh's stress and a guessed stiffness, and can differ by 0.05 Å from its relaxed structure's.", "segregation_energy_on_the_site_nearest_the_fault's_middle_eV": {"r2SCAN": -0.612, "PBEsol": -0.592, "RPBE": -0.519}, "agreement": "The methods agree on the sign. They span 0.093, or 16% of their mean size.", "sites": [{"height_ang": -1.04, "segregation_energy_eV": {"r2SCAN": -0.612, "PBEsol": -0.592, "RPBE": -0.519}, "r2SCAN": {"without_the_guest": {"neighbours_ang": "2 Al at 2.468, 2 Al at 2.477, 2 Al at 2.484, 1 Al at 2.497, 2 Ni at 2.673, 4 Ni at 2.864", "bader_charge_e": -1.8}, "neighbours_ang": "2 Ni at 2.556, 2 Al at 2.623, 1 Al at 2.674, 2 Al at 2.734, 2 Al at 2.740, 1 Ni at 2.810, 1 Ni at 2.816, 1 Ni at 2.843, 1 Ni at 3.047", "move_off_the_site_ang": 0.23, "segregation_on_the_coarser_mesh_eV": -0.596}}, {"height_ang": -3.07, "segregation_energy_eV": {"r2SCAN": 0.184, "PBEsol": 0.181, "RPBE": 0.164}, "r2SCAN": {"without_the_guest": {"neighbours_ang": "2 Al at 2.449, 6 Al at 2.480, 1 Ni at 2.835, 4 Ni at 2.864, 1 Ni at 2.874", "bader_charge_e": -2.0}, "neighbours_ang": "2 Al at 2.645, 4 Al at 2.655, 2 Al at 2.661, 1 Ni at 2.749, 1 Ni at 2.792, 1 Ni at 2.815, 2 Ni at 2.828, 1 Ni at 2.869", "move_off_the_site_ang": 0.06, "bader_charge_e": 1.27, "segregation_on_the_coarser_mesh_eV": 0.195}}, {"height_ang": -5.08, "segregation_energy_eV": {"r2SCAN": -0.095}, "r2SCAN": {"without_the_guest": {"neighbours_ang": "2 Al at 2.476, 6 Al at 2.484, 1 Ni at 2.835, 2 Ni at 2.864, 3 Ni at 2.874", "bader_charge_e": -1.92}, "neighbours_ang": "4 Al at 2.657, 2 Al at 2.668, 2 Al at 2.684, 1 Ni at 2.775, 1 Ni at 2.800, 1 Ni at 2.816, 2 Ni at 2.828, 1 Ni at 2.832", "move_off_the_site_ang": 0.03, "bader_charge_e": 1.27, "segregation_on_the_coarser_mesh_eV": -0.081}}, {"height_ang": -9.14, "segregation_energy_eV": {"r2SCAN": 0.023}, "r2SCAN": {"without_the_guest": {"neighbours_ang": "8 Al at 2.481, 1 Ni at 2.856, 5 Ni at 2.864", "bader_charge_e": -1.93}, "neighbours_ang": "4 Al at 2.656, 4 Al at 2.674, 3 Ni at 2.807, 1 Ni at 2.813, 2 Ni at 2.822", "move_off_the_site_ang": 0.0, "bader_charge_e": 1.28, "segregation_on_the_coarser_mesh_eV": 0.023}}, {"height_ang": -11.16, "role": "the reference", "stands_at_eV": 0.0, "r2SCAN": {"without_the_guest": {"neighbours_ang": "8 Al at 2.480, 6 Ni at 2.864", "bader_charge_e": -1.94}, "neighbours_ang": "4 Al at 2.656, 4 Al at 2.673, 1 Ni at 2.806, 3 Ni at 2.811, 2 Ni at 2.822", "move_off_the_site_ang": 0.0, "bader_charge_e": 1.27}}], "relaxation_volume_at_the_reference_from_the_cell's_pressure_r2SCAN_ang3": 14.2, "clean_fault_r2SCAN": {"energy_mJ_per_m2": 550, "expansion_along_the_normal_ang": 0.09, "volume_for_each_site_ang3": 11.79}, "perfect_crystal_r2SCAN": {"space_group": "Pm-3m (221)", "unstrained_cell_to_which_the_indices_refer": {"a_ang": 2.864, "b_ang": 2.864, "c_ang": 2.864, "alpha": 90.0, "beta": 90.0, "gamma": 90.0}, "bulk_modulus_at_fixed_shape_and_sites_GPa": 176}, "structures_r2SCAN": {"about": "The atoms are those nearest the guest, in Å from it, with z along the fault's normal.", "cell_ang": [[0.0, 8.1, 0.0], [-8.592, 0.0, 0.0], [-1.432, -2.842, 24.389]], "at_a_height_of_-1.04_ang": ["Sc 0.000 0.000 0.000", "Ni -1.458 -0.617 2.006", "Ni 1.465 -0.614 2.003", "Al -1.591 -2.075 -0.200", "Al 1.596 -2.073 -0.202", "Al 0.005 1.572 2.163", "Al 1.477 2.293 -0.193", "Al -1.472 2.295 -0.194", "Al -1.490 0.148 -2.294", "Al 1.495 0.146 -2.292", "Ni -2.801 0.127 -0.173", "Ni 2.808 0.127 -0.172", "Ni 0.000 -1.874 -2.138", "Ni 0.003 2.145 -2.164", "Al 0.005 -2.581 1.996", "Al -2.812 1.419 2.002", "Al 2.823 1.420 2.004", "Ni 0.004 -3.868 -0.179", "Al 0.004 -0.579 3.991", "Ni -2.879 -1.882 -2.224", "Ni 2.887 -1.882 -2.225", "Ni -2.880 2.167 -2.192", "Ni 2.883 2.166 -2.192", "Ni 0.002 0.165 -4.240", "Ni -1.453 3.533 1.970", "Ni 1.462 3.534 1.970", "Al -2.908 -2.631 2.038", "Al 2.917 -2.630 2.037", "Ni -1.455 1.445 4.054", "Ni 1.464 1.446 4.053"], "at_the_reference": ["Sc 0.000 0.000 0.000", "Al 1.537 -2.166 0.003", "Al -1.537 -2.165 0.004", "Al 1.535 2.169 0.002", "Al -1.536 2.169 0.001", "Al 1.527 0.001 2.194", "Al -1.529 0.001 2.193", "Al 1.531 0.006 -2.192", "Al -1.531 0.007 -2.192", "Ni 0.000 -1.977 -1.992", "Ni 0.000 -1.981 1.994", "Ni -0.001 1.981 1.995", "Ni 0.000 1.985 -1.990", "Ni 2.821 0.002 0.004", "Ni -2.823 0.003 0.003", "Ni -0.001 -4.047 0.004", "Ni -2.878 -2.021 -2.048", "Ni 2.880 -2.022 -2.049", "Ni 2.879 2.026 2.051", "Ni -2.882 2.027 2.052", "Ni -2.881 -2.028 2.054", "Ni 2.881 2.033 -2.051", "Ni 2.881 -2.029 2.054", "Ni -2.883 2.034 -2.051", "Ni -0.001 0.007 4.107", "Ni 0.000 0.008 -4.108"]}, "run_times": ["r²SCAN relaxation of the perfect crystal, in the DFT code (2 atoms): 16 s on 8 vCPUs (AMD EPYC).", "a search of a boundary's structures on the learned potential PET-MAD (24 atoms): 40 s on 16 vCPUs (AMD EPYC).", "r²SCAN relaxation of a fault, with single points of it and of the perfect crystal, in the DFT code (24 atoms): 543 s on 16 vCPUs (AMD EPYC).", "a search of a guest's sites and forms on the learned potential PET-MAD (144 atoms): 39 s on 16 vCPUs (Intel Xeon).", "r²SCAN runs of the wide cell without a guest, in the DFT code, 2 runs (144 atoms): 265 to 497 s each on 16 vCPUs (AMD EPYC).", "r²SCAN relaxation and single point of a guest at one site, in the DFT code, 5 runs (144 atoms): 578 to 1,095 s each on 32 vCPUs (AMD EPYC).", "PBEsol search for the perfect crystal's volume, in the DFT code (2 atoms): 5 s on 8 vCPUs (AMD EPYC).", "PBEsol single points on r²SCAN's structures, in the DFT code, 3 runs (144 atoms): 677 to 844 s each on 16 vCPUs (AMD EPYC).", "RPBE search for the perfect crystal's volume, in the DFT code (2 atoms): 7 s on 8 vCPUs (AMD EPYC).", "RPBE single points on r²SCAN's structures, in the DFT code, 3 runs (144 atoms): 619 to 854 s each on 16 vCPUs (AMD EPYC)."]}